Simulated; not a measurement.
{"subject": "Diffusion of the Al vacancy along the coincidence interface of RhAl(110) with O-terminated α-quartz SiO2(0001)", "series": ["Vacancies, alone or with a guest, diffusing along the coincidence interface of RhAl(110) with O-terminated α-quartz SiO2(0001), in which the moving element changes", "Diffusion of the Al vacancy along interfaces of RhAl (CsCl type), in which the liner or cap changes"], "method": "Plane-wave PAW r²SCAN, at a cutoff of 540 eV, with no spin–orbit coupling, zero-point energy, tunnelling or entropy. The periodic cell has 224 sites and one defect, 8.4 Å from its images. Its size is fixed, as are the atoms at its second interface, 12.4 Å away through the RhAl and 11.0 Å on the other side. The perfect crystal's cell has 128 sites, and meshes that are about as dense. A learned potential proposed the defect's forms and the hops between them, some of several atoms at once, from 4.5 Å into the RhAl, where heights are negative, to 1.0 Å beyond the interface. An optimiser of ours then relaxed on r²SCAN's forces the forms that might be lowest, and the forms and saddles of the lowest routes, aiming at 0.03 eV/Å, on 3 k-points and with a Gaussian smearing of 0.25 eV. Those runs had no spin. Hops in which atoms pass from site to site in a ring round the cell, or that take an antisite about half its width from the rest of the defect, were left out. Each relaxed hop was traced from end to end, in steps that move no atom by more than about 1 Å, so a short one may have no points but its ends and its top. No frequencies were calculated. Each energy is a single point on 21 k-points, with a search for lower electronic states, extrapolated from a smearing of 0.15 eV. There the program solves a few k-points and interpolates to the rest, and the search's trials take a coarser mesh. The other methods are such single points on r²SCAN's deciding structures, on 21 k-points, scaled to their own volume of RhAl: PBEsol (510 eV, lengths × 0.9977) and RPBE (510 eV, lengths × 1.0142). Lengths, charges and moments are r²SCAN's. A route is a chain of hops that carries the defect on without end, at least partly along the named direction, and its migration barrier is its highest point over that defect's lowest form. Either element could hop into the vacancy, making antisites near it (up to three in the search's starts), so the defect is any such group that lacks one Al atom, and it travels whole. Routes that need a second vacancy are left out. The clean interface has the crystal's composition, and a strongly bound defect may mean that a real one doesn't. Each migration barrier counts from the lowest state in its own cell, so where the interface binds the mover it can have a higher one than the crystal and still carry more.", "known_errors": "In random cases without a gap, a second search, twice as hard and on another potential, changed the easiest direction's value by 0.03 eV on average (2% of the mean value), and by over 0.1 eV in 4 of 32, and the other direction's by 0.02 eV on average (1% of the mean value), and by over 0.1 eV in 3 of 32. In tests, mostly of metals' grain boundaries, a new search in a cell of about twice the area changed the easiest direction's value by 0.15 eV on average (8% of the mean value), and by over 0.1 eV in 7 of 12, and the other direction's by 0.13 eV on average (6% of the mean value), and by over 0.1 eV in 3 of 11. One ordered boundary or interface at 0 K isn't a real one, which is more disordered and has many routes. ", "lab_check": "This sort missed its lab check, of activation energies along wires' interfaces. Differences between liners or caps were off by 0.39 eV, or 128% of their measured size. Real liners and caps are often amorphous, and ours are crystals.", "clean_interface": {"method": "r²SCAN", "surface_cells_of_wire_and_partner": [10, 6], "angle_between_their_shortest_lattice_vectors_deg": 0.0, "wire_strain_percent": 0, "partner_principal_strains_percent": [0.9, -1.1], "wire_thickness_A": 12.4, "partner_thickness_A": 11.0, "wire_atoms_in_a_full_layer": 20, "wire_atoms_added_at_the_interface": 2, "wires_outer_layers": [{"atoms": 2, "spacing_from_the_partners_first_layer_A": 0.04}, {"atoms": 20, "spacing_from_the_partners_first_layer_A": 2.06}], "pairs_across_the_interface": {"Al-O": {"shortest_A": 1.72, "within_2.24_A": {"pairs_per_nm2": 12.8, "mean_A": 1.83}}, "Al-Si": {"shortest_A": 2.69, "within_2.78_A": {"pairs_per_nm2": 0.8, "mean_A": 2.69}}, "Rh-O": {"shortest_A": 2.26, "within_2.5_A": {"pairs_per_nm2": 2.4, "mean_A": 2.31}}, "Rh-Si": {"shortest_A": 3.27}}, "work_of_parting_one_layer_within_the_wire_J_m2": 3.95, "partner": "Every layer of it has distorted, by 0.22 to 1.19 Å.", "found_by": "learned potentials' searches over translations and the number of the wire's formula units, with the lowest forms relaxed in r²SCAN. The orientation and termination were chosen, and the interface was kept sharp.", "antisites": "The clean interface already has Rh on a site of the crystal's Al (1.0 Å from the plane). Sites here are named by their atoms in the clean cell. So a guest or vacancy in such an atom's place is really on the other sublattice, and its binding includes that antisite's removal, while the other element in its place restores the crystal's order."}, "doubts": ["Some of these results are doubtful; see the notes after them."], "in_the_perfect_crystal": [{"defect": "the Al vacancy", "searched": {"PET-MAD": {"starts": 131, "forms": 91, "paths": 24}, "r²SCAN": {"forms": 8, "paths": 1}}, "forms": [{"form": "A", "emptiest_Al_site_before_it_was_emptied": {"neighbours_A": {"Rh": [2.58, 2.58, 2.58, 2.58, 2.58, 2.58, 2.58, 2.58], "Al": [2.98, 2.98, 2.98, 2.98, 2.98, 2.98]}, "next_atom_beyond_those_A": 4.21, "Voronoi_volume_A3": 13.2}, "nearest_atom_to_that_site_now_A": 2.59, "over_the_lowest_form_eV": {"r²SCAN": 0.0}}, {"form": "B", "antisites": ["Rh on Al, 2.6 Å from the empty site"], "element_of_the_empty_site": "Rh", "emptiest_Rh_site_before_it_was_emptied": {"neighbours_A": {"Al": [2.58, 2.58, 2.58, 2.58, 2.58, 2.58, 2.58, 2.58], "Rh": [2.98, 2.98, 2.98, 2.98, 2.98, 2.98]}, "next_atom_beyond_those_A": 4.21, "Voronoi_volume_A3": 13.2}, "nearest_atom_to_that_site_now_A": 2.19, "over_the_lowest_form_eV": {"r²SCAN": 2.17}}, {"form": "C", "antisites": ["Rh on Al, 4.9 Å from the empty site"], "element_of_the_empty_site": "Rh", "emptiest_Rh_site_before_it_was_emptied": {"neighbours_A": {"Al": [2.58, 2.58, 2.58, 2.58, 2.58, 2.58, 2.58, 2.58], "Rh": [2.98, 2.98, 2.98, 2.98, 2.98, 2.98]}, "next_atom_beyond_those_A": 4.21, "Voronoi_volume_A3": 13.2}, "nearest_atom_to_that_site_now_A": 2.47, "over_the_lowest_form_eV": {"r²SCAN": 2.79}}, {"form": "D", "antisites": ["Al on Rh, 4.9 Å from the empty site", "Rh on Al, 5.2 Å from the empty site"], "element_of_the_empty_site": "Al", "emptiest_Al_site_before_it_was_emptied": {"neighbours_A": {"Rh": [2.58, 2.58, 2.58, 2.58, 2.58, 2.58, 2.58, 2.58], "Al": [2.98, 2.98, 2.98, 2.98, 2.98, 2.98]}, "next_atom_beyond_those_A": 4.21, "Voronoi_volume_A3": 13.2}, "nearest_atom_to_that_site_now_A": 2.41, "over_the_lowest_form_eV": {"r²SCAN": 4.6}}, {"form": "E", "antisites": ["Al on Rh, 4.9 Å from the empty site", "Rh on Al, 4.2 Å from the empty site"], "element_of_the_empty_site": "Al", "emptiest_Al_site_before_it_was_emptied": {"neighbours_A": {"Rh": [2.58, 2.58, 2.58, 2.58, 2.58, 2.58, 2.58, 2.58], "Al": [2.98, 2.98, 2.98, 2.98, 2.98, 2.98]}, "next_atom_beyond_those_A": 4.21, "Voronoi_volume_A3": 13.2}, "nearest_atom_to_that_site_now_A": 2.5, "over_the_lowest_form_eV": {"r²SCAN": 4.65}}, {"form": "F", "antisites": ["Al on Rh, 3.0 Å from the empty site", "Rh on Al, 2.6 Å from the empty site", "Rh on Al, 2.6 Å from the empty site"], "element_of_the_empty_site": "Rh", "emptiest_Rh_site_before_it_was_emptied": {"neighbours_A": {"Al": [2.58, 2.58, 2.58, 2.58, 2.58, 2.58, 2.58, 2.58], "Rh": [2.98, 2.98, 2.98, 2.98, 2.98, 2.98]}, "next_atom_beyond_those_A": 4.21, "Voronoi_volume_A3": 13.2}, "nearest_atom_to_that_site_now_A": 2.02, "over_the_lowest_form_eV": {"r²SCAN": 4.73}}, {"form": "G", "antisites": ["Al on Rh, 4.9 Å from the empty site", "Rh on Al, 3.0 Å from the empty site"], "element_of_the_empty_site": "Al", "emptiest_Al_site_before_it_was_emptied": {"neighbours_A": {"Rh": [2.58, 2.58, 2.58, 2.58, 2.58, 2.58, 2.58, 2.58], "Al": [2.98, 2.98, 2.98, 2.98, 2.98, 2.98]}, "next_atom_beyond_those_A": 4.21, "Voronoi_volume_A3": 13.2}, "nearest_atom_to_that_site_now_A": 2.53, "over_the_lowest_form_eV": {"r²SCAN": 4.9}}, {"form": "H", "antisites": ["Al on Rh, 3.0 Å from the empty site", "Rh on Al, 2.6 Å from the empty site", "Rh on Al, 4.9 Å from the empty site"], "element_of_the_empty_site": "Rh", "emptiest_Rh_site_before_it_was_emptied": {"neighbours_A": {"Al": [2.58, 2.58, 2.58, 2.58, 2.58, 2.58, 2.58, 2.58], "Rh": [2.98, 2.98, 2.98, 2.98, 2.98, 2.98]}, "next_atom_beyond_those_A": 4.21, "Voronoi_volume_A3": 13.2}, "nearest_atom_to_that_site_now_A": 2.15, "over_the_lowest_form_eV": {"r²SCAN": 5.53}}], "main_hops": [{"hop": 1, "between_forms": ["A", "A"], "atoms_that_move_A": [["Al", 2.86]], "Al_at_the_top": {"neighbours_A": {"Rh": [2.28, 2.28, 2.28, 2.28]}, "next_atom_beyond_those_A": 3.3, "Voronoi_volume_A3": 16.9, "Bader_charge_e": 2.05}, "top_over_its_two_ends_eV": {"r²SCAN": [2.22, 2.22]}, "top_over_the_lowest_form_eV": {"r²SCAN": 2.22}}], "lowest_route_in_any_direction": {"hops_in_a_repeat": 1, "repeat_A": 2.98, "highest_hop": 1, "migration_barrier_eV": {"r²SCAN": 2.22, "PBEsol": 2.15, "RPBE": 1.95}}}], "at_the_interface": [{"defect": "the Al vacancy", "searched": {"PET-MAD": {"starts": 808, "forms": 273, "paths": 364}, "r²SCAN": {"forms": 25, "paths": 18, "further_tops_looked_at": 6}}, "forms": [{"form": "A", "emptiest_Al_site_before_it_was_emptied": {"height_A": -0.94, "neighbours_A": {"O": [1.8]}, "next_atom_beyond_those_A": 2.52, "Voronoi_volume_A3": 14.4}, "nearest_atom_to_that_site_now_A": 2.46, "host_atoms_well_off_their_sites": 1, "over_the_lowest_form_eV": {"r²SCAN": 0.0}}, {"form": "B", "emptiest_Al_site_before_it_was_emptied": {"height_A": -3.33, "neighbours_A": {"Rh": [2.42, 2.49, 2.55, 2.56, 2.58, 2.58, 2.61, 2.61]}, "next_atom_beyond_those_A": 2.91, "Voronoi_volume_A3": 12.9}, "nearest_atom_to_that_site_now_A": 2.26, "over_the_lowest_form_eV": {"r²SCAN": 0.02}}, {"form": "C", "emptiest_Al_site_before_it_was_emptied": {"height_A": -3.27, "neighbours_A": {"Rh": [2.48, 2.52, 2.53, 2.55, 2.55, 2.59, 2.6, 2.62], "Al": [2.9, 2.95, 2.96, 3.07, 3.08, 3.19]}, "next_atom_beyond_those_A": 4.13, "Voronoi_volume_A3": 13.1}, "nearest_atom_to_that_site_now_A": 2.3, "over_the_lowest_form_eV": {"r²SCAN": 0.05}}, {"form": "D", "emptiest_Al_site_before_it_was_emptied": {"height_A": -3.28, "neighbours_A": {"Rh": [2.45, 2.51, 2.54, 2.55, 2.56, 2.57, 2.62, 2.62]}, "next_atom_beyond_those_A": 2.92, "Voronoi_volume_A3": 13.0}, "nearest_atom_to_that_site_now_A": 2.26, "over_the_lowest_form_eV": {"r²SCAN": 0.07}}, {"form": "E", "antisites": ["Rh on Al, 4.2 Å from the empty site"], "element_of_the_empty_site": "Rh", "emptiest_Rh_site_before_it_was_emptied": {"height_A": -1.03, "neighbours_A": {"Rh": [2.62, 2.63, 2.63, 2.69, 2.71, 2.75], "Al": [2.74, 2.94, 2.94, 3.07, 3.11], "O": [3.12, 3.32, 3.36]}, "next_atom_beyond_those_A": 3.77, "Voronoi_volume_A3": 17.1}, "nearest_atom_to_that_site_now_A": 2.49, "over_the_lowest_form_eV": {"r²SCAN": 0.1}}, {"form": "F", "emptiest_Al_site_before_it_was_emptied": {"height_A": -1.05, "neighbours_A": {"O": [1.79]}, "next_atom_beyond_those_A": 2.5, "Voronoi_volume_A3": 13.4}, "nearest_atom_to_that_site_now_A": 1.96, "host_atoms_well_off_their_sites": 1, "over_the_lowest_form_eV": {"r²SCAN": 0.16}}, {"form": "G", "emptiest_Al_site_before_it_was_emptied": {"height_A": -3.27, "neighbours_A": {"Rh": [2.44, 2.49, 2.56, 2.57, 2.58, 2.59, 2.59, 2.6]}, "next_atom_beyond_those_A": 2.94, "Voronoi_volume_A3": 13.0}, "nearest_atom_to_that_site_now_A": 2.3, "over_the_lowest_form_eV": {"r²SCAN": 0.2}}, {"form": "H", "antisites": ["Rh on Al, 2.7 Å from the empty site"], "element_of_the_empty_site": "Rh", "emptiest_Rh_site_before_it_was_emptied": {"height_A": -1.03, "neighbours_A": {"Rh": [2.62, 2.63, 2.63, 2.69, 2.71, 2.75], "Al": [2.74, 2.94, 2.94, 3.07, 3.11], "O": [3.12, 3.32, 3.36]}, "next_atom_beyond_those_A": 3.77, "Voronoi_volume_A3": 17.1}, "nearest_atom_to_that_site_now_A": 2.55, "over_the_lowest_form_eV": {"r²SCAN": 0.27}}, {"form": "I", "antisites": ["Al on Rh, 3.1 Å from the empty site", "Rh on Al, 3.2 Å from the empty site"], "element_of_the_empty_site": "Al", "emptiest_Al_site_before_it_was_emptied": {"height_A": -3.33, "neighbours_A": {"Rh": [2.42, 2.49, 2.55, 2.56, 2.58, 2.58, 2.61, 2.61]}, "next_atom_beyond_those_A": 2.91, "Voronoi_volume_A3": 12.9}, "nearest_atom_to_that_site_now_A": 2.31, "over_the_lowest_form_eV": {"r²SCAN": 0.28}}, {"form": "J", "antisites": ["Al on Rh, 3.1 Å from the empty site", "Rh on Al, 4.2 Å from the empty site"], "element_of_the_empty_site": "Al", "emptiest_Al_site_before_it_was_emptied": {"height_A": -3.33, "neighbours_A": {"Rh": [2.42, 2.49, 2.55, 2.56, 2.58, 2.58, 2.61, 2.61]}, "next_atom_beyond_those_A": 2.91, "Voronoi_volume_A3": 12.9}, "nearest_atom_to_that_site_now_A": 2.33, "over_the_lowest_form_eV": {"r²SCAN": 0.53}}, {"form": "K", "emptiest_Al_site_before_it_was_emptied": {"height_A": -0.88, "neighbours_A": {"O": [1.89]}, "next_atom_beyond_those_A": 2.5, "Voronoi_volume_A3": 13.4}, "nearest_atom_to_that_site_now_A": 1.96, "over_the_lowest_form_eV": {"r²SCAN": 0.54}}, {"form": "L", "antisites": ["Rh on Al, 3.1 Å from the empty site"], "element_of_the_empty_site": "Rh", "emptiest_Rh_site_before_it_was_emptied": {"height_A": -1.03, "neighbours_A": {"Rh": [2.62, 2.63, 2.63, 2.69, 2.71, 2.75], "Al": [2.74, 2.94, 2.94, 3.07, 3.11], "O": [3.12, 3.32, 3.36]}, "next_atom_beyond_those_A": 3.77, "Voronoi_volume_A3": 17.1}, "nearest_atom_to_that_site_now_A": 2.59, "over_the_lowest_form_eV": {"r²SCAN": 0.56}}, {"form": "M", "emptiest_Al_site_before_it_was_emptied": {"height_A": -0.94, "neighbours_A": {"O": [1.8]}, "next_atom_beyond_those_A": 2.52, "Voronoi_volume_A3": 14.4}, "nearest_atom_to_that_site_now_A": 2.01, "over_the_lowest_form_eV": {"r²SCAN": 0.62}}, {"form": "N", "antisites": ["Al on Rh, 3.1 Å from the empty site", "Rh on Al, 4.2 Å from the empty site"], "element_of_the_empty_site": "Al", "emptiest_Al_site_before_it_was_emptied": {"height_A": -3.28, "neighbours_A": {"Rh": [2.45, 2.51, 2.54, 2.55, 2.56, 2.57, 2.62, 2.62]}, "next_atom_beyond_those_A": 2.92, "Voronoi_volume_A3": 13.0}, "nearest_atom_to_that_site_now_A": 2.28, "over_the_lowest_form_eV": {"r²SCAN": 0.65}}, {"form": "O", "emptiest_Al_site_before_it_was_emptied": {"height_A": -0.84, "neighbours_A": {"O": [1.89]}, "next_atom_beyond_those_A": 2.53, "Voronoi_volume_A3": 13.7}, "nearest_atom_to_that_site_now_A": 1.81, "over_the_lowest_form_eV": {"r²SCAN": 0.71}}, {"form": "P", "emptiest_Al_site_before_it_was_emptied": {"height_A": -0.94, "neighbours_A": {"O": [1.76]}, "next_atom_beyond_those_A": 2.53, "Voronoi_volume_A3": 13.2}, "nearest_atom_to_that_site_now_A": 1.63, "over_the_lowest_form_eV": {"r²SCAN": 0.84}}, {"form": "Q", "antisites": ["Rh on Al, 2.5 Å from the empty site"], "element_of_the_empty_site": "Rh", "emptiest_Rh_site_before_it_was_emptied": {"height_A": -3.28, "neighbours_A": {"Al": [2.52, 2.54, 2.55, 2.56, 2.58, 2.58, 2.67], "Rh": [2.75, 2.89, 2.97, 2.97, 2.99, 2.99, 3.04]}, "next_atom_beyond_those_A": 4.06, "Voronoi_volume_A3": 13.4}, "nearest_atom_to_that_site_now_A": 2.18, "over_the_lowest_form_eV": {"r²SCAN": 1.46}}], "main_hops": [{"hop": 1, "between_forms": ["M", "P"], "atoms_that_move_A": [["Al", 3.01]], "Al_at_the_top": {"height_A": -0.72, "neighbours_A": {"O": [1.82, 1.83]}, "next_atom_beyond_those_A": 2.4, "Voronoi_volume_A3": 14.9, "Bader_charge_e": 2.19}, "top_over_its_two_ends_eV": {"r²SCAN": [0.7, 0.47]}, "top_over_the_lowest_form_eV": {"r²SCAN": 1.32}}, {"hop": 2, "between_forms": ["F", "O"], "atoms_that_move_A": [["Al", 2.89], ["Al", 1.47]], "Al_at_the_top": {"height_A": -0.64, "neighbours_A": {"O": [1.85, 2.04]}, "next_atom_beyond_those_A": 2.42, "Voronoi_volume_A3": 14.6, "Bader_charge_e": 2.15}, "top": "A saddle that converged only to 0.24 eV/Å.", "top_over_its_two_ends_eV": {"r²SCAN": [1.26, 0.71]}, "top_over_the_lowest_form_eV": {"r²SCAN": 1.42}}, {"hop": 3, "between_forms": ["K", "O"], "atoms_that_move_A": [["Al", 2.89]], "Al_at_the_top": {"height_A": -0.56, "neighbours_A": {"O": [1.82]}, "next_atom_beyond_those_A": 2.31, "Voronoi_volume_A3": 15.3, "Bader_charge_e": 2.13}, "top_over_its_two_ends_eV": {"r²SCAN": [0.96, 0.8]}, "top_over_the_lowest_form_eV": {"r²SCAN": 1.5}}, {"hop": 4, "between_forms": ["K", "M"], "atoms_that_move_A": [["Al", 2.98]], "Al_at_the_top": {"height_A": -0.47, "neighbours_A": {"O": [1.83]}, "next_atom_beyond_those_A": 2.34, "Voronoi_volume_A3": 15.8, "Bader_charge_e": 2.1}, "top_over_its_two_ends_eV": {"r²SCAN": [1.08, 1.0]}, "top_over_the_lowest_form_eV": {"r²SCAN": 1.62}}, {"hop": 5, "between_forms": ["H", "J"], "atoms_that_move_A": [["Al", 2.89]], "Al_at_the_top": {"height_A": -2.17, "neighbours_A": {"Rh": [2.32, 2.32, 2.33, 2.4]}, "next_atom_beyond_those_A": 2.95, "Voronoi_volume_A3": 18.2, "Bader_charge_e": 1.99, "moment_muB": 0.0}, "top_over_its_two_ends_eV": {"r²SCAN": [1.82, 1.56]}, "top_over_the_lowest_form_eV": {"r²SCAN": 2.09}}, {"hop": 6, "between_forms": ["Q", "L"], "atoms_that_move_A": [["Rh", 2.4]], "Rh_at_the_top": {"height_A": -2.14, "neighbours_A": {"Rh": [2.44, 2.53, 2.64, 2.68], "Al": [2.51, 2.56]}, "next_atom_beyond_those_A": 3.09, "Voronoi_volume_A3": 17.5, "Bader_charge_e": -0.74, "moment_muB": 0.4}, "top_over_its_two_ends_eV": {"r²SCAN": [0.66, 1.56]}, "top_over_the_lowest_form_eV": {"r²SCAN": 2.13}}, {"hop": 7, "between_forms": ["B", "D"], "atoms_that_move_A": [["Al", 2.9], ["Al", 2.87]], "Al_at_the_top": {"height_A": -4.27, "neighbours_A": {"Rh": [2.28, 2.29, 2.31, 2.32]}, "next_atom_beyond_those_A": 3.25, "Voronoi_volume_A3": 16.7, "Bader_charge_e": 2.04}, "top_over_its_two_ends_eV": {"r²SCAN": [2.1, 2.05]}, "top_over_the_lowest_form_eV": {"r²SCAN": 2.13}}, {"hop": 8, "between_forms": ["H", "N"], "atoms_that_move_A": [["Al", 2.83]], "Al_at_the_top": {"height_A": -2.14, "neighbours_A": {"Rh": [2.29, 2.31, 2.32, 2.34]}, "next_atom_beyond_those_A": 3.23, "Voronoi_volume_A3": 18.0, "Bader_charge_e": 1.97}, "top_over_its_two_ends_eV": {"r²SCAN": [1.89, 1.52]}, "top_over_the_lowest_form_eV": {"r²SCAN": 2.17}}], "lowest_route_along_[001]": {"hops_in_a_repeat": 5, "repeat_A": {"[001]": 14.89, "[1-10]": 0.0}, "highest_hop": 4, "migration_barrier_eV": {"r²SCAN": 1.62, "PBEsol": 1.48, "RPBE": 1.55}}, "lowest_route_along_[1-10]": {"hops_in_a_repeat": 13, "repeat_A": {"[001]": 0.0, "[1-10]": 8.42}, "highest_hop": 8, "migration_barrier_eV": {"r²SCAN": 2.17, "PBEsol": 2.14, "RPBE": 2.02}}}], "result": {"in the perfect crystal": {"migration_barrier_eV": {"r²SCAN": 2.22, "PBEsol": 2.15, "RPBE": 1.95}}, "along [001]": {"migration_barrier_eV": {"r²SCAN": 1.62, "PBEsol": 1.48, "RPBE": 1.55}}, "along [1-10]": {"migration_barrier_eV": {"r²SCAN": 2.17, "PBEsol": 2.14, "RPBE": 2.02}}, "easiest_top_over_the_lowest_state_in_the_perfect_crystal_eV": {"r²SCAN": 2.78, "PBEsol": 2.62, "RPBE": 2.62}, "easiest_direction_less_the_perfect_crystal_eV": {"r²SCAN": -0.6, "PBEsol": -0.67, "RPBE": -0.41}, "with_the_segregation_energy_counted": {"about": "That difference plus the segregation energy is the change in the activation energy of the flux that this defect carries, while it's dilute and in equilibrium with the perfect crystal. A strongly bound one soon fills its sites, and then gains less. Another defect may carry more."}, "log10_rates": {"about": "The common logarithm of (kT/h) exp(−E/kT), per second, with that migration barrier as E. The prefactor is assumed, and entropies and correlation are left out, so it may be off by a few powers of ten. It's for a defect that is already there.", "at_100_C": {"easiest direction": {"r²SCAN": -9.0, "PBEsol": -7.1, "RPBE": -8.0, "spread": 1.9}, "perfect crystal": {"r²SCAN": -17.1, "PBEsol": -16.1, "RPBE": -13.4, "spread": 3.7}}, "at_400_C": {"easiest direction": {"r²SCAN": 1.0, "PBEsol": 2.1, "RPBE": 1.5, "spread": 1.1}, "perfect crystal": {"r²SCAN": -3.5, "PBEsol": -2.9, "RPBE": -1.5, "spread": 2.0}}}}, "structures": {"of": "the Al vacancy, at the interface, relaxed in r²SCAN", "cell_A": [[0.0, 8.4245, 0.0], [-14.8926, 0.0, 0.0], [0.5693, 0.2004, 23.4122]], "interface_at_z_A": 11.71, "symbols": "Rh Rh Rh Rh Rh Rh Rh Rh Rh Rh Si Si Si Si Si Si O O O O O O O O O O O O Al Al Al Al Al Al Al Al Al Al Rh Rh Rh Rh Rh Rh Rh Rh Rh Rh Rh Rh Rh Rh Rh Rh Rh Rh Rh Rh Rh Rh Rh Rh Rh Rh Rh Rh Rh Rh Rh Rh Rh Rh Rh Rh Rh Rh Rh Rh Rh Rh Rh Rh Rh Rh Rh Rh Rh Rh O O O O O O O O O O O O Si Si Si Si Si Si O O O O O O O O O O O O Si Si Si Si Si Si O O O O O O O O O O O O Si Si Si Si Si Si O O O O O O O O O O O O Si Si Si Si Si Si O O O O O O O O O O O O Rh Al Al Al Al Al Al Al Al Al Al Al Al Al Al Al Al Al Al Al Al Al Al Al Al Al Al Al Al Al Al Al Al Al Al Al Al Al Al Al Al Al Al Al Al Al Al Al Al Al Al", "lowest_form_A": [[3.17, -7.26, 0.22], [3.1, -3.17, 0.22], [6.03, -7.34, 0.19], [6.08, -2.98, 0.19], [9.06, -7.19, 0.19], [9.14, -3.03, 0.22], [12.22, -7.29, 0.12], [12.11, -3.0, 0.2], [0.2, -7.35, 0.22], [0.26, -3.02, 0.2], [14.71, -5.63, 20.79], [9.77, -5.46, 20.76], [4.69, -5.9, 20.79], [12.27, -1.31, 20.73], [7.25, -1.42, 20.7], [2.27, -1.64, 20.82], [13.47, -5.75, 21.83], [8.57, -5.67, 21.83], [3.28, -5.98, 21.59], [11.27, -1.56, 21.98], [5.92, -1.59, 21.62], [0.87, -1.76, 21.62], [10.96, -4.73, 21.54], [5.82, -5.61, 21.92], [0.83, -4.96, 21.92], [8.46, -0.96, 21.65], [3.32, -1.21, 22.04], [13.46, -0.4, 21.31], [4.72, -5.04, 0.03], [5.04, -0.74, 22.9], [8.15, -4.8, 23.32], [8.23, -0.65, 23.36], [11.28, -4.9, 23.24], [10.59, -0.75, 0.02], [14.21, -4.83, 23.27], [14.55, -0.77, 22.61], [2.4, -5.01, 22.83], [1.74, -0.86, 0.12], [3.16, -5.09, 2.19], [3.19, -0.87, 2.18], [6.16, -5.06, 2.16], [6.14, -0.86, 2.19], [9.12, -5.07, 2.16], [9.12, -0.84, 2.16], [12.1, -5.1, 2.12], [12.08, -0.84, 2.16], [0.18, -5.07, 2.13], [0.17, -0.9, 2.18], [3.15, -2.97, 4.29], [3.16, -7.18, 4.28], [6.14, -2.97, 4.28], [6.13, -7.16, 4.28], [9.11, -2.96, 4.27], [9.11, -7.17, 4.26], [12.09, -2.98, 4.24], [12.09, -7.18, 4.24], [0.16, -2.98, 4.27], [0.17, -7.2, 4.24], [3.14, -0.86, 6.33], [3.15, -5.08, 6.34], [6.13, -0.85, 6.36], [6.11, -5.07, 6.35], [9.09, -0.86, 6.33], [9.08, -5.07, 6.34], [12.08, -0.88, 6.3], [12.06, -5.09, 6.3], [0.16, -0.87, 6.29], [0.16, -5.1, 6.32], [3.12, -7.19, 8.43], [3.16, -2.98, 8.45], [6.11, -7.19, 8.48], [6.12, -2.95, 8.45], [9.08, -7.2, 8.45], [9.07, -2.96, 8.47], [12.06, -7.24, 8.38], [12.04, -2.99, 8.41], [0.18, -7.22, 8.38], [0.14, -3.0, 8.43], [2.99, -5.22, 10.47], [3.03, -0.82, 10.38], [6.09, -5.1, 10.4], [6.04, -0.93, 10.42], [9.1, -5.16, 10.37], [9.15, -0.86, 10.54], [12.07, -5.05, 10.29], [12.09, -1.0, 10.34], [14.81, -5.09, 10.18], [15.02, -0.98, 10.42], [12.21, -5.06, 13.6], [7.72, -3.79, 12.18], [2.33, -4.5, 12.58], [9.4, -0.86, 12.8], [5.03, -8.11, 12.13], [14.62, -0.6, 13.36], [10.78, -7.05, 12.5], [7.32, -7.0, 12.6], [1.17, -6.91, 12.63], [10.25, -3.39, 12.61], [4.1, -2.62, 12.32], [13.41, -2.82, 12.62], [10.38, -8.29, 13.5], [6.13, -7.82, 13.3], [0.84, -7.99, 13.81], [8.79, -3.65, 13.37], [3.43, -3.62, 13.38], [13.19, -3.86, 13.84], [14.68, -4.68, 14.1], [9.4, -5.13, 13.95], [4.54, -4.6, 14.04], [11.89, -0.66, 13.95], [6.69, -0.77, 13.95], [2.19, -0.32, 14.28], [10.0, -7.51, 14.88], [5.37, -7.04, 14.52], [15.17, -7.12, 15.05], [8.11, -2.92, 14.63], [2.63, -2.9, 14.59], [12.78, -2.93, 15.1], [14.73, -5.66, 15.52], [9.54, -6.03, 15.34], [4.71, -5.73, 15.17], [12.16, -1.46, 15.42], [7.21, -1.66, 15.18], [2.28, -1.53, 15.35], [13.27, -5.66, 16.15], [8.11, -6.05, 16.04], [3.27, -6.05, 15.86], [10.74, -1.57, 16.11], [5.88, -2.1, 16.02], [0.84, -1.67, 16.07], [10.66, -5.34, 16.3], [5.66, -5.19, 16.36], [0.92, -5.07, 16.53], [8.18, -0.9, 16.22], [3.4, -1.22, 16.45], [13.26, -0.73, 16.34], [12.02, -5.45, 17.16], [7.06, -5.43, 17.1], [2.37, -5.53, 17.1], [9.51, -1.1, 17.09], [4.86, -1.44, 17.09], [14.61, -1.21, 17.13], [12.29, -4.1, 17.99], [7.58, -4.01, 17.64], [2.98, -4.21, 17.78], [9.83, -8.12, 17.8], [5.35, 0.02, 17.58], [15.11, 0.06, 18.0], [11.96, -6.69, 18.19], [6.9, -6.44, 18.34], [2.22, -6.7, 18.21], [9.37, -2.25, 18.21], [4.73, -2.39, 18.4], [14.33, -2.46, 18.1], [10.89, -7.66, 18.94], [6.07, -7.73, 18.85], [1.28, -7.73, 19.03], [8.47, -3.43, 18.84], [3.81, -3.56, 19.0], [13.44, -3.49, 18.96], [14.4, -4.67, 19.53], [9.38, -4.61, 19.43], [4.7, -4.68, 19.72], [11.63, -0.57, 19.44], [7.08, -0.36, 19.5], [2.19, -0.46, 19.7], [10.2, -6.92, 20.18], [4.99, -7.27, 19.97], [15.37, -6.97, 20.21], [7.54, -2.86, 20.02], [2.76, -2.98, 20.1], [12.78, -2.75, 20.22], [13.52, -7.23, 10.59], [4.64, -2.96, 2.17], [4.65, -7.19, 2.18], [7.63, -2.95, 2.13], [7.6, -7.18, 2.14], [10.62, -2.97, 2.16], [10.62, -7.17, 2.09], [13.58, -2.97, 2.12], [13.59, -7.2, 2.15], [1.68, -2.99, 2.2], [1.67, -7.18, 2.18], [4.66, -0.87, 4.26], [4.64, -5.07, 4.23], [7.61, -0.86, 4.23], [7.63, -5.07, 4.23], [10.61, -0.86, 4.21], [10.62, -5.08, 4.23], [13.56, -0.88, 4.22], [13.58, -5.08, 4.2], [1.66, -0.88, 4.21], [1.64, -5.09, 4.25], [4.63, -7.18, 6.41], [4.62, -2.97, 6.4], [7.61, -7.18, 6.4], [7.61, -2.96, 6.39], [10.58, -7.19, 6.36], [10.6, -2.98, 6.38], [13.56, -7.16, 6.38], [13.57, -3.03, 6.42], [1.65, -7.19, 6.36], [1.63, -2.99, 6.4], [4.58, -5.09, 8.51], [4.59, -0.86, 8.46], [7.57, -5.08, 8.44], [7.62, -0.85, 8.53], [10.58, -5.1, 8.39], [10.55, -0.88, 8.42], [13.6, -0.88, 8.4], [1.64, -5.07, 8.41], [1.61, -0.92, 8.43], [4.55, -3.01, 10.66], [4.51, -7.16, 10.69], [7.56, -2.9, 10.64], [7.65, -7.19, 10.86], [10.58, -2.97, 10.8], [10.76, -7.24, 10.65], [13.56, -3.06, 10.74], [13.17, -0.95, 12.5], [15.64, -5.15, 12.42], [1.42, -7.23, 10.73], [10.85, -5.22, 12.55]], "top_of_the_easiest_route_A": [[3.17, -7.26, 0.22], [3.1, -3.17, 0.22], [6.03, -7.34, 0.19], [6.08, -2.98, 0.19], [9.06, -7.19, 0.19], [9.14, -3.03, 0.22], [12.22, -7.29, 0.12], [12.11, -3.0, 0.2], [0.2, -7.35, 0.22], [0.26, -3.02, 0.2], [14.71, -5.63, 20.79], [9.77, -5.46, 20.76], [4.69, -5.9, 20.79], [12.27, -1.31, 20.73], [7.25, -1.42, 20.7], [2.27, -1.64, 20.82], [13.47, -5.75, 21.83], [8.57, -5.67, 21.83], [3.28, -5.98, 21.59], [11.27, -1.56, 21.98], [5.92, -1.59, 21.62], [0.87, -1.76, 21.62], [10.96, -4.73, 21.54], [5.82, -5.61, 21.92], [0.83, -4.96, 21.92], [8.46, -0.96, 21.65], [3.32, -1.21, 22.04], [13.46, -0.4, 21.31], [4.72, -5.04, 0.03], [5.04, -0.74, 22.9], [8.15, -4.8, 23.32], [8.23, -0.65, 23.36], [11.28, -4.9, 23.24], [10.59, -0.75, 0.02], [14.21, -4.83, 23.27], [14.55, -0.77, 22.61], [2.4, -5.01, 22.83], [1.74, -0.86, 0.12], [3.19, -5.08, 2.19], [3.22, -0.86, 2.18], [6.18, -5.05, 2.16], [6.17, -0.84, 2.19], [9.14, -5.05, 2.16], [9.14, -0.83, 2.17], [12.13, -5.08, 2.12], [12.11, -0.83, 2.17], [0.21, -5.06, 2.13], [0.2, -0.88, 2.19], [3.2, -2.95, 4.3], [3.2, -7.16, 4.28], [6.18, -2.95, 4.29], [6.18, -7.14, 4.29], [9.15, -2.93, 4.28], [9.15, -7.15, 4.26], [12.13, -2.96, 4.26], [12.12, -7.15, 4.25], [0.21, -2.96, 4.28], [0.22, -7.17, 4.25], [3.2, -0.84, 6.34], [3.21, -5.06, 6.34], [6.19, -0.83, 6.36], [6.18, -5.04, 6.36], [9.15, -0.83, 6.34], [9.16, -5.04, 6.36], [12.13, -0.84, 6.31], [12.14, -5.06, 6.31], [0.23, -0.85, 6.32], [0.22, -5.06, 6.31], [3.2, -7.17, 8.45], [3.23, -2.95, 8.43], [6.19, -7.16, 8.48], [6.2, -2.92, 8.45], [9.17, -7.15, 8.47], [9.15, -2.93, 8.48], [12.15, -7.18, 8.38], [12.11, -2.93, 8.41], [0.25, -7.17, 8.38], [0.23, -2.96, 8.48], [3.06, -5.14, 10.44], [3.2, -0.87, 10.42], [6.19, -5.07, 10.41], [6.12, -0.92, 10.42], [9.2, -5.1, 10.43], [9.21, -0.81, 10.56], [12.2, -4.91, 10.45], [12.17, -0.94, 10.35], [15.16, -5.17, 10.4], [15.09, -0.86, 10.43], [12.38, -5.0, 13.42], [7.8, -3.74, 12.2], [1.93, -4.15, 12.06], [9.41, -0.79, 12.79], [5.08, -8.09, 12.06], [14.69, -0.38, 13.11], [10.82, -6.98, 12.53], [7.33, -6.94, 12.6], [1.6, -7.0, 12.48], [10.31, -3.31, 12.68], [3.99, -2.59, 12.26], [13.69, -2.76, 12.75], [10.4, -8.23, 13.51], [6.12, -7.76, 13.28], [0.97, -7.85, 13.66], [8.84, -3.56, 13.41], [3.05, -3.62, 13.11], [13.29, -3.81, 13.94], [14.64, -4.41, 14.56], [9.45, -5.05, 14.0], [4.07, -4.73, 13.81], [11.9, -0.6, 13.96], [6.68, -0.7, 13.96], [2.16, -0.29, 14.33], [9.96, -7.46, 14.88], [5.29, -6.97, 14.43], [15.18, -6.98, 14.84], [8.12, -2.84, 14.65], [2.36, -2.91, 14.39], [12.51, -2.92, 15.05], [14.69, -5.66, 15.58], [9.51, -5.99, 15.38], [4.53, -5.68, 15.03], [12.08, -1.43, 15.44], [7.17, -1.6, 15.18], [2.17, -1.59, 15.27], [13.21, -5.88, 16.19], [8.04, -6.0, 15.99], [3.22, -6.08, 15.91], [10.64, -1.45, 16.11], [5.85, -2.1, 15.98], [0.75, -1.7, 16.04], [10.62, -5.36, 16.36], [5.59, -5.05, 16.1], [0.82, -5.29, 16.76], [8.09, -0.82, 16.26], [3.33, -1.43, 16.38], [13.2, -0.75, 16.36], [12.01, -5.5, 17.19], [6.91, -5.4, 16.98], [2.35, -5.61, 17.17], [9.43, -1.08, 17.12], [4.78, -1.52, 17.05], [14.58, -1.2, 17.13], [12.33, -4.12, 17.97], [7.46, -4.04, 17.65], [2.93, -4.25, 17.81], [9.74, -8.11, 17.88], [5.2, -0.05, 17.58], [15.12, 0.08, 17.96], [11.9, -6.69, 18.27], [6.69, -6.47, 18.16], [2.33, -6.76, 18.3], [9.3, -2.3, 18.16], [4.72, -2.46, 18.37], [14.32, -2.42, 18.14], [10.84, -7.68, 18.99], [5.98, -7.77, 18.81], [1.28, -7.75, 19.03], [8.41, -3.47, 18.82], [3.78, -3.6, 19.0], [13.44, -3.49, 18.96], [14.41, -4.65, 19.55], [9.34, -4.64, 19.42], [4.7, -4.69, 19.72], [11.59, -0.59, 19.45], [7.03, -0.36, 19.48], [2.17, -0.49, 19.7], [10.17, -6.95, 20.25], [4.98, -7.28, 19.99], [15.36, -6.98, 20.2], [7.54, -2.87, 20.03], [2.76, -3.0, 20.12], [12.77, -2.76, 20.22], [13.59, -7.16, 10.62], [4.67, -2.95, 2.17], [4.67, -7.18, 2.18], [7.65, -2.94, 2.13], [7.62, -7.16, 2.14], [10.64, -2.96, 2.16], [10.64, -7.15, 2.09], [13.6, -2.95, 2.12], [13.61, -7.18, 2.15], [1.7, -2.98, 2.2], [1.7, -7.16, 2.17], [4.7, -0.85, 4.26], [4.68, -5.06, 4.23], [7.65, -0.84, 4.23], [7.68, -5.05, 4.24], [10.65, -0.84, 4.22], [10.64, -5.06, 4.21], [13.61, -0.86, 4.23], [13.62, -5.06, 4.19], [1.71, -0.86, 4.22], [1.7, -5.06, 4.22], [4.7, -7.16, 6.41], [4.69, -2.95, 6.4], [7.68, -7.15, 6.4], [7.67, -2.94, 6.4], [10.63, -7.15, 6.37], [10.65, -2.95, 6.39], [13.63, -7.16, 6.35], [13.62, -2.95, 6.41], [1.72, -7.17, 6.37], [1.7, -2.95, 6.41], [4.67, -5.06, 8.51], [4.68, -0.84, 8.45], [7.66, -5.04, 8.45], [7.69, -0.82, 8.53], [10.69, -5.05, 8.49], [10.59, -0.84, 8.45], [13.65, -5.06, 8.44], [13.67, -0.84, 8.42], [1.72, -5.04, 8.41], [1.72, -0.88, 8.48], [4.67, -3.03, 10.7], [4.63, -7.09, 10.64], [7.65, -2.85, 10.66], [7.73, -7.16, 10.88], [10.68, -2.88, 10.88], [10.89, -7.16, 10.67], [13.18, -0.95, 12.53], [-0.21, -3.04, 11.24], [1.68, -7.27, 10.75], [10.85, -5.16, 12.65]]}, "notes_on_the_results": {"doubts": ["For the Al vacancy, at the interface: the host can rebuild around it into a structure that is 0.92 eV lower in r²SCAN, at the relaxations' settings. That was set aside, so its forms here are only metastable, and a route through rebuilt ones might have a lower top."]}, "run_times": ["search for forms and paths on the learned potential PET-MAD (223 atoms): 21,823 s on 16 vCPUs (AMD EPYC).", "r²SCAN relaxations of forms, paths and saddles in the DFT code, 44 runs (223 atoms): 198 to 4,519 s each on 16 vCPUs (AMD EPYC, Intel Xeon).", "search for forms and paths on the learned potential PET-MAD, 8 runs (127 to 223 atoms): 3 to 2,782 s each on 8 vCPUs (AMD EPYC, Intel Xeon).", "r²SCAN single point, with a search for lower electronic states, in the DFT code, 25 runs (223 atoms): 352 to 2,489 s each on 32 vCPUs (AMD EPYC, AMD EPYC 9755, Intel Xeon).", "PBEsol stresses of the perfect crystal, for its lattice, in the DFT code (2 atoms): 10 s on 16 vCPUs (AMD EPYC).", "PBEsol single point, with a search for lower electronic states, in the DFT code, 5 runs (223 atoms): 29 to 32 s each on one H100.", "RPBE stresses of the perfect crystal, for its lattice, in the DFT code (2 atoms): 8 s on 16 vCPUs (AMD EPYC).", "RPBE single point, with a search for lower electronic states, in the DFT code, 6 runs (223 to 224 atoms): 30 to 46 s each on one H100.", "r²SCAN single point, with a search for lower electronic states, in the DFT code (224 atoms): 65 s on one H100.", "PBEsol single point, with a search for lower electronic states, in the DFT code, 2 runs (128 to 224 atoms): 127 to 582 s each on 16 vCPUs (AMD EPYC).", "RPBE single point, with a search for lower electronic states, in the DFT code, in which at least one calculation stopped for want of memory (224 atoms): 576 s on 16 vCPUs (AMD EPYC).", "r²SCAN relaxations of forms, paths and saddles in the DFT code, 6 runs (127 atoms): 216 to 459 s each on 8 vCPUs (AMD EPYC).", "r²SCAN single point, with a search for lower electronic states, in the DFT code, 10 runs (127 to 128 atoms): 34 to 48 s each on one H200.", "PBEsol single point, with a search for lower electronic states, in the DFT code, 2 runs (127 atoms): 20 s each on one H200.", "RPBE single point, with a search for lower electronic states, in the DFT code, 2 runs (127 atoms): 22 to 23 s each on one H200.", "RPBE single point, with a search for lower electronic states, in the DFT code (128 atoms): 123 s on 16 vCPUs (AMD EPYC)."]}